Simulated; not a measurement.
{"material": "Fd-3m LuRh₂(110) on R-3m RbLuO₂(10-14)", "family": "metals on semiconductors and insulators", "design": {"substrate": "RbLuO2", "film": "LuRh2", "fit": 1}, "method": "One abrupt interface between two stoichiometric slabs in vacuum, at 0 K, with the film strained to the substrate. Indices are on the axes of each space group's standard setting. Each crystal was relaxed beforehand in r²SCAN+rVV10 in VASP. The learned potential PET-MAD ranked its faces and endings, and with D3 chose the arrangement, and but for magnetic metals and some other magnets set the film's thinning and inner displacements and each slab's far face, which DFT holds as they are. r²SCAN+rVV10 in our DFT code (PAW, 480 eV, dipole correction) relaxed up to 6 Å on each side of the interface, and the same atoms of each slab alone, for up to three pairs of endings. The values are those of the pair with the highest work of separation less the cost of its two cuts, which is the potential's less what the bare slabs gain in DFT. Band edges are those of the unstrained bulk crystals in HSE06, plus any spin–orbit shift from r²SCAN in VASP, lined up by the atoms' potentials in each slab's middle, and followed to the interface along any field there.", "check_against_measurements": {"summary": "The barriers were compared with published measurements on 249 pairs, whatever face was measured and with a pair's two barriers related by its measured gap, and were 0.45 eV off for electrons and 0.53 for holes (root mean square), with the largest misses on wide gaps. Their differences between two substrates under one metal beat predicting none, though for electrons only narrowly without the gaps of over 5 eV, but those between two metals on one substrate didn't: they were 0.44 eV off against 0.38, though 70% of those measured at 0.2 eV or more had the right sign. The works were compared with those of 62 pairs, mostly from liquid drops on ceramics or glass and then raised by 28% (the median by which the solid metals' calculated surface energies exceed their liquids' measured surface tensions), and were 0.76 J/m² too high on average, most of all on nitrides, SiC and diamond, and their differences were worse than predicting none (1.04 against 0.54 J/m²). The dipole is unchecked. Where two metals' barriers were calculated to differ by 0.65 eV or more, the measured difference was typically a third of that, so a ranking of metals is the calculation's, and may not hold in real contacts. The 25 electron barriers that were calculated at 0.6 eV or less, with 1.5 eV or more for holes, were 0.5 eV too low on average. About a fifth of the library was added after this comparison: most of its magnets, ordered alloys and semimetals, every crystal of over 24 atoms, and those with Pr, Nd or a noble gas. Eleven electron barriers with those metals, seven of them Cr's, were then 0.77 eV off, or 0.43 without Cr on BN, which was 2.2 eV too low. Three more were stopped unfinished.", "properties": {"electron barrier": {"bar": "missed, with an error in a change of substrate of 0.63 eV, against a bar of 0.40 and 1.31 for predicting no change", "least_change_taken_as_resolved": "0.65 eV"}, "hole barrier": {"bar": "missed, with an error in a change of substrate of 0.80 eV, against a bar of 0.40 and 1.71 for predicting no change", "least_change_taken_as_resolved": "0.8 eV"}}, "failed": {"a barrier's change between two metals on one substrate": "an error of 0.44 eV, against a bar of 0.40 and 0.38 for predicting no change", "work of separation": "an error in a change of 1.04 J/m², against a bar of 0.45 and 0.54 for predicting no change"}}, "known_limit": "Against measurements of liquid metals on crystals with a gap, this method's works of separation did worse than predicting no change. They are those of ideal, clean faces, and can be many times the measured ones, above all on diamond, SiC and nitrides. Where our DFT code holds a lanthanide's 4f shell in the core, it uses pslibrary's PAW files with an added f projector. That projector was set by agreement with VASP, so a repeat in VASP isn't wholly independent.", "warnings": ["The 4f electrons of Lu are held in the core, as for a trivalent atom, by pslibrary's PAW files with an added f projector that was set by agreement with VASP.", "Nothing tests how far the two crystals would react in time, or whether this interface could be grown. Other faces, endings or oxygen contents can give very different values."], "substrate": {"formula": "RbLuO2", "space_group": "R-3m", "lattice_lengths_A": [3.366, 3.366, 19.334], "face": "(10-14)", "cells_in_the_ending": 1, "outer_planes_before_relaxing": "RbLuO, O at 0.5 Å, RbLuO at 2.7 Å", "on_the_relaxed_bare_face": "each element's outermost atom lies at a depth of 0.0 Å for Rb, 0.3 Å for O and 0.6 Å for Lu", "hse06_gap_eV": 5.17, "r2scan_rvv10_gap_without_spin_orbit_coupling_eV": 4.17, "spin_orbit_coupling_included": true, "bare_ionisation_energy_eV": 4.59, "bare_electron_affinity_eV": -0.58}, "film": {"formula": "LuRh2", "space_group": "Fd-3m", "lattice_lengths_A": [7.389, 7.389, 7.389], "face": "(110)", "cells_in_the_ending": 1, "outer_planes_before_relaxing": "Rh₂, Lu₂Rh₂ at 1.3 Å, Rh₂ at 2.6 Å", "on_the_relaxed_bare_face": "each element's outermost atom lies at a depth of 0.0 Å for Rh and 1.0 Å for Lu", "note": "The lattice lengths are the unstrained crystal's, and the bare levels the strained film's.", "bare_work_function_eV": 4.37}, "fit": "2 cells of LuRh₂(110) on 3 of RbLuO₂(10-14), with [001] along [20-2-1], in 76.0 Å² and 156 atoms; the film is strained by +1.8% and −3.4% in the plane and +0.6% along its normal", "values": {"electron_barrier_eV": 2.13, "hole_barrier_eV": 3.04, "work_of_separation_J_per_m2": 1.68, "shortest_distance_across_A": 2.1, "interface_dipole_eV": 2.82}, "standard_errors": {}, "definitions": {"electron_barrier_eV": "The substrate's conduction edge less the Fermi level.", "hole_barrier_eV": "The Fermi level less the substrate's valence edge.", "work_of_separation_J_per_m2": "The energy to part the interface into two relaxed slabs, with the film still strained.", "shortest_distance_across_A": "The shortest distance between an atom of the substrate and one of the film.", "interface_dipole_eV": "How far joining raises the film's levels against the substrate's, from where a common vacuum level puts them."}, "search": ["the learned potential PET-MAD, with D3's dispersion, relaxed 32 placings of 3 pairs of endings, and has a work of separation of 1.67 J/m² for this one", "RbLuO₂ ends, before relaxing and in one cell of its face, in RbLuO, O at 0.5 Å, RbLuO at 2.7 Å", "LuRh₂ ends, before relaxing and in one cell of its face, in Rh₂, Lu₂Rh₂ at 1.3 Å, Rh₂ at 2.6 Å"], "other_endings": ["in the same DFT with LuRh₂ ending in Rh, Lu₂Rh₂ at 1.3 Å, Rh₂ at 2.6 Å (the cut goes through a plane of Rh₂, and leaves it partly filled, with Rh), which ranks 0.13 J/m² behind: electron barrier 2.28 eV, hole barrier 2.89 eV, dipole +2.47 eV and work of separation 1.49 J/m², with a bare work function of 4.17 eV for LuRh₂ and Lu–O nearest across (its joined cell's furthest atom, of Lu, moved 0.99 Å)", "in the same DFT with LuRh₂ ending in Lu₂Rh₂, Rh₂ at 1.3 Å, Lu₂Rh₂ at 2.6 Å, which ranks 0.34 J/m² behind: electron barrier 0.86 eV, hole barrier 4.31 eV, dipole +3.53 eV and work of separation 1.35 J/m², with a bare work function of 3.81 eV for LuRh₂ and Lu–O nearest across (its joined cell's furthest atom, of O, moved 0.92 Å; less sure, for a field in a slab)"], "bonding": "shortest distance across 2.10 Å (Lu–O, the film's atom first); contacts within 1.17 times their covalent radii and 0.7 Å of both atoms' shortest: Lu–O 1.3 per nm² at 2.10 Å, Rh–O 3.9 per nm² at 2.10–2.31 Å, Rh–Lu 1.3 per nm² at 2.91 Å, Rh–Rb 7.9 per nm² at 3.09–3.88 Å, Lu–Lu 2.6 per nm² at 3.67–3.68 Å", "structure": {"cell_A": [[0.0, 7.526, 0.0], [-10.099, 0.0, 0.0], [0.0, 0.0, 44.8]], "symbols": "O Rb Lu O O Rb Lu O O Rb Lu O O Rb Lu O O Rb Lu O O Rb Lu O O Rb Lu O O Rb Lu O O Rb Lu O O Rb Lu O O Rb Lu O O Rb Lu O O Rb Lu O O Rb Lu O O Rb Lu O O Rb Lu O O Rb Lu O O Rb Lu O O Rb Lu O O Rb Lu O O Rb Lu O O Rb Lu O O Rb Lu O O Rb Lu O Lu Lu Rh Rh Rh Rh Lu Lu Rh Rh Rh Rh Lu Lu Rh Rh Rh Rh Lu Lu Rh Rh Rh Rh Lu Lu Rh Rh Rh Rh Lu Lu Rh Rh Rh Rh Lu Lu Rh Rh Rh Rh Lu Lu Rh Rh Rh Rh Lu Lu Rh Rh Rh Rh Lu Lu Rh Rh Rh Rh", "substrate_atoms": 96, "positions_from_the_learned_potential_A": [[-3.37, 6.82, 6.86], [-5.04, 4.44, 6.52], [-5.05, 0.64, 7.15], [-3.37, 2.18, 7.25], [-5.05, 0.79, 9.27], [-3.36, 5.94, 9.46], [-3.37, 2.3, 9.47], [-5.05, 3.72, 9.75], [-3.37, 2.31, 11.75], [-5.05, 7.52, 12.01], [-5.05, 3.76, 12.01], [-3.37, 5.21, 12.26], [-5.05, 3.81, 14.24], [-3.37, 1.5, 14.5], [-3.37, 5.27, 14.5], [-5.05, 6.72, 14.76], [-3.37, 5.32, 16.74], [-5.05, 3.01, 17.0], [-5.05, 6.77, 17.0], [-3.37, 0.7, 17.26], [-5.05, 6.82, 19.24], [-3.37, 4.51, 19.5], [-3.37, 0.75, 19.5], [-5.05, 2.2, 19.75], [-3.36, 0.8, 21.75], [-5.05, 6.08, 22.08], [-5.06, 2.24, 22.01], [-3.33, 3.72, 22.29], [-5.08, 2.33, 24.22], [-6.74, 0.04, 24.82], [-6.74, 3.82, 24.48], [-5.0, 5.23, 24.65], [-0.0, 6.82, 6.86], [-1.68, 4.44, 6.52], [-1.68, 0.64, 7.15], [-10.1, 2.18, 7.25], [-1.68, 0.79, 9.27], [-10.1, 5.94, 9.46], [-0.0, 2.3, 9.47], [-1.68, 3.72, 9.75], [-0.0, 2.31, 11.75], [-1.68, 7.52, 12.01], [-1.68, 3.76, 12.01], [-0.0, 5.21, 12.26], [-1.68, 3.81, 14.24], [-0.0, 1.5, 14.5], [-0.0, 5.27, 14.5], [-1.68, 6.72, 14.76], [0.0, 5.32, 16.74], [-1.68, 3.01, 17.0], [-1.68, 6.77, 17.0], [-0.0, 0.7, 17.26], [-1.68, 6.82, 19.24], [0.0, 4.51, 19.5], [-0.0, 0.75, 19.5], [-1.68, 2.2, 19.75], [-0.0, 0.8, 21.75], [-1.69, 6.08, 22.15], [-1.69, 2.23, 22.0], [-0.04, 3.73, 22.26], [-1.67, 2.29, 24.33], [-3.42, 0.13, 24.75], [-3.4, 3.73, 24.48], [-1.66, 5.16, 24.93], [-6.73, 6.82, 6.86], [-8.41, 4.44, 6.52], [-8.42, 0.64, 7.15], [-6.73, 2.18, 7.25], [-8.42, 0.79, 9.27], [-6.73, 5.94, 9.46], [-6.73, 2.3, 9.47], [-8.42, 3.72, 9.75], [-6.73, 2.31, 11.75], [-8.42, 7.52, 12.01], [-8.42, 3.76, 12.01], [-6.73, 5.21, 12.26], [-8.42, 3.81, 14.24], [-6.73, 1.5, 14.5], [-6.73, 5.27, 14.5], [-8.42, 6.72, 14.76], [-6.73, 5.32, 16.74], [-8.42, 3.01, 17.0], [-8.42, 6.77, 17.0], [-6.73, 0.7, 17.26], [-8.42, 6.82, 19.24], [-6.73, 4.51, 19.5], [-6.73, 0.75, 19.5], [-8.42, 2.2, 19.75], [-6.73, 0.8, 21.74], [-8.41, 6.08, 22.05], [-8.4, 2.25, 22.0], [-6.72, 3.74, 22.25], [-8.41, 2.36, 24.18], [-10.04, 0.12, 24.68], [-10.06, 3.75, 24.43], [-8.44, 5.24, 24.63], [-1.53, 4.88, 38.27], [-4.06, 2.7, 38.28], [-5.31, 0.04, 38.24], [-2.79, 0.03, 38.24], [-4.06, 5.6, 37.21], [-1.53, 1.99, 37.21], [-4.06, 0.96, 35.74], [-1.53, 6.63, 35.74], [-2.79, 3.8, 35.79], [-5.31, 3.79, 35.79], [-1.53, 1.89, 34.55], [-4.06, 5.7, 34.56], [-1.53, 4.75, 33.2], [-4.06, 2.84, 33.2], [-5.32, 0.03, 33.2], [-2.79, 0.03, 33.2], [-4.04, 5.67, 31.93], [-1.52, 1.91, 31.92], [-4.02, 0.97, 30.59], [-1.53, 6.49, 30.38], [-2.79, 3.77, 30.61], [-5.32, 3.81, 30.65], [-1.51, 1.9, 29.24], [-4.02, 5.66, 29.28], [-1.59, 5.11, 27.08], [-3.94, 2.89, 27.99], [-5.32, 0.08, 28.13], [-2.81, 0.04, 27.98], [-4.48, 5.35, 26.7], [-1.57, 2.16, 26.6], [-6.58, 4.88, 38.27], [-9.11, 2.7, 38.28], [-0.26, 0.04, 38.24], [-7.84, 0.03, 38.24], [-9.11, 5.6, 37.21], [-6.58, 1.99, 37.21], [-9.11, 0.96, 35.74], [-6.58, 6.63, 35.74], [-7.83, 3.8, 35.79], [-0.26, 3.79, 35.79], [-6.58, 1.89, 34.55], [-9.11, 5.7, 34.56], [-6.58, 4.75, 33.2], [-9.11, 2.84, 33.2], [-0.27, 0.03, 33.2], [-7.84, 0.03, 33.2], [-9.13, 5.66, 31.94], [-6.59, 1.94, 31.96], [-9.15, 0.98, 30.55], [-6.59, 6.65, 30.63], [-7.86, 3.82, 30.66], [-0.27, 3.78, 30.54], [-6.62, 1.9, 29.4], [-9.14, 5.68, 29.27], [-6.61, 4.76, 28.13], [-9.18, 2.83, 27.85], [-0.26, 0.02, 27.95], [-7.84, 0.09, 28.07], [-8.82, 5.41, 26.68], [-6.37, 2.35, 26.88]], "relaxed_positions_A": [[-3.37, 6.82, 6.86], [-5.04, 4.44, 6.52], [-5.05, 0.64, 7.15], [-3.37, 2.18, 7.25], [-5.05, 0.79, 9.27], [-3.36, 5.94, 9.46], [-3.37, 2.3, 9.47], [-5.05, 3.72, 9.75], [-3.37, 2.31, 11.75], [-5.05, 7.52, 12.01], [-5.05, 3.76, 12.01], [-3.37, 5.21, 12.26], [-5.05, 3.81, 14.24], [-3.37, 1.5, 14.5], [-3.37, 5.27, 14.5], [-5.05, 6.72, 14.76], [-3.37, 5.32, 16.74], [-5.05, 3.01, 17.0], [-5.05, 6.77, 17.0], [-3.37, 0.7, 17.26], [-5.05, 6.82, 19.24], [-3.37, 4.51, 19.5], [-3.37, 0.75, 19.5], [-5.05, 2.2, 19.75], [-3.37, 0.82, 21.72], [-5.05, 6.07, 22.04], [-5.06, 2.24, 21.98], [-3.35, 3.7, 22.27], [-5.08, 2.33, 24.18], [-6.74, 0.0, 24.75], [-6.75, 3.76, 24.43], [-5.0, 5.17, 24.63], [-0.0, 6.82, 6.86], [-1.68, 4.44, 6.52], [-1.68, 0.64, 7.15], [-10.1, 2.18, 7.25], [-1.68, 0.79, 9.27], [-10.1, 5.94, 9.46], [-0.0, 2.3, 9.47], [-1.68, 3.72, 9.75], [0.0, 2.31, 11.75], [-1.68, 7.52, 12.01], [-1.68, 3.76, 12.01], [0.0, 5.21, 12.26], [-1.68, 3.81, 14.24], [0.0, 1.5, 14.5], [0.0, 5.27, 14.5], [-1.68, 6.72, 14.76], [0.0, 5.32, 16.74], [-1.68, 3.01, 17.0], [-1.68, 6.77, 17.0], [0.0, 0.7, 17.26], [-1.68, 6.82, 19.24], [0.0, 4.51, 19.5], [0.0, 0.75, 19.5], [-1.68, 2.2, 19.75], [-0.01, 0.82, 21.72], [-1.69, 6.08, 22.11], [-1.69, 2.23, 21.97], [-0.03, 3.71, 22.23], [-1.67, 2.31, 24.27], [-3.42, 0.13, 24.71], [-3.4, 3.71, 24.42], [-1.66, 5.13, 24.87], [-6.73, 6.82, 6.86], [-8.41, 4.44, 6.52], [-8.42, 0.64, 7.15], [-6.73, 2.18, 7.25], [-8.42, 0.79, 9.27], [-6.73, 5.94, 9.46], [-6.73, 2.3, 9.47], [-8.42, 3.72, 9.75], [-6.73, 2.31, 11.75], [-8.42, 7.52, 12.01], [-8.42, 3.76, 12.01], [-6.73, 5.21, 12.26], [-8.42, 3.81, 14.24], [-6.73, 1.5, 14.5], [-6.73, 5.27, 14.5], [-8.42, 6.72, 14.76], [-6.73, 5.32, 16.74], [-8.42, 3.01, 17.0], [-8.42, 6.77, 17.0], [-6.73, 0.7, 17.26], [-8.42, 6.82, 19.24], [-6.73, 4.51, 19.5], [-6.73, 0.75, 19.5], [-8.42, 2.2, 19.75], [-6.73, 0.82, 21.71], [-8.41, 6.08, 22.02], [-8.4, 2.24, 21.97], [-6.73, 3.72, 22.24], [-8.42, 2.35, 24.13], [-10.04, 0.12, 24.64], [-10.06, 3.73, 24.37], [-8.45, 5.17, 24.61], [-1.51, 4.84, 38.22], [-4.04, 2.65, 38.22], [-5.29, -0.01, 38.19], [-2.77, -0.02, 38.19], [-4.04, 5.56, 37.16], [-1.51, 1.94, 37.16], [-4.04, 0.91, 35.69], [-1.51, 6.58, 35.69], [-2.76, 3.76, 35.74], [-5.29, 3.74, 35.74], [-1.51, 1.85, 34.5], [-4.04, 5.65, 34.51], [-1.51, 4.71, 33.15], [-4.04, 2.79, 33.15], [-5.3, -0.01, 33.15], [-2.77, -0.01, 33.15], [-4.02, 5.61, 31.9], [-1.5, 1.85, 31.88], [-4.0, 0.91, 30.52], [-1.51, 6.42, 30.3], [-2.76, 3.72, 30.6], [-5.29, 3.76, 30.61], [-1.5, 1.85, 29.24], [-4.03, 5.61, 29.27], [-1.58, 5.08, 26.96], [-3.91, 2.86, 27.96], [-5.31, 0.02, 28.1], [-2.79, -0.03, 27.93], [-4.46, 5.35, 26.68], [-1.56, 2.15, 26.57], [-6.56, 4.84, 38.22], [-9.09, 2.65, 38.22], [-0.24, -0.01, 38.19], [-7.82, -0.02, 38.19], [-9.09, 5.56, 37.16], [-6.56, 1.94, 37.16], [-9.09, 0.91, 35.69], [-6.56, 6.58, 35.69], [-7.81, 3.76, 35.74], [-0.24, 3.74, 35.74], [-6.56, 1.85, 34.5], [-9.09, 5.65, 34.51], [-6.56, 4.71, 33.15], [-9.09, 2.79, 33.15], [-0.25, -0.01, 33.15], [-7.82, -0.01, 33.15], [-9.11, 5.62, 31.9], [-6.57, 1.88, 31.91], [-9.13, 0.94, 30.47], [-6.57, 6.6, 30.54], [-7.83, 3.77, 30.61], [-0.25, 3.73, 30.56], [-6.58, 1.9, 29.36], [-9.09, 5.65, 29.27], [-6.6, 4.72, 28.04], [-9.2, 2.82, 27.83], [-0.25, -0.03, 27.91], [-7.83, 0.1, 28.0], [-8.83, 5.39, 26.66], [-6.32, 2.22, 26.86]], "largest_force_eV_per_A": 0.077}, "run_times": ["structure search with the learned potential PET-MAD and D3 (156 atoms): 303 s on 16 vCPUs (AMD EPYC).", "r²SCAN+rVV10 potentials and edges of a bulk crystal in our DFT code (4 atoms): 2 s on 16 vCPUs (AMD EPYC).", "HSE06 band edges of a bulk crystal in our DFT code (4 atoms): 14 s on 16 vCPUs (AMD EPYC).", "r²SCAN+rVV10 relaxation of a slab in our DFT code, 9 runs (60 to 156 atoms): 130 to 5,200 s each on 16 vCPUs (AMD EPYC, Intel Xeon).", "r²SCAN+rVV10 single point of a slab in our DFT code, 6 runs (60 to 156 atoms): 249 to 8,543 s each on 16 vCPUs (Intel Xeon).", "r²SCAN+rVV10 single point of a slab in our DFT code (156 atoms): 1,469 s on 60 vCPUs (AMD EPYC)."]}